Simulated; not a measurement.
{"material": "Pm-3m TbMg(100) on R-3m TlBiS₂(10-14)", "family": "metals on semiconductors and insulators", "design": {"substrate": "TlBiS2", "film": "TbMg", "fit": 1}, "method": "One abrupt interface between two stoichiometric slabs in vacuum, at 0 K, with the film strained to the substrate. Indices are on the axes of each space group's standard setting. Each crystal was relaxed beforehand in r²SCAN+rVV10 in VASP. The learned potential PET-MAD ranked its faces and endings, and with D3 chose the arrangement, and but for magnetic metals and some other magnets set the film's thinning and inner displacements and each slab's far face, which DFT holds as they are. r²SCAN+rVV10 in our DFT code (PAW, 480 eV, dipole correction) relaxed up to 6 Å on each side of the interface, and the same atoms of each slab alone, for up to three pairs of endings. The values are those of the pair with the highest work of separation less the cost of its two cuts, which is the potential's less what the bare slabs gain in DFT. Band edges are those of the unstrained bulk crystals in HSE06, plus any spin–orbit shift, lined up by the atoms' potentials in each slab's middle, and followed to the interface along any field there. The spin–orbit shifts of TlBiS₂ are HSE06's own, on that build. They're how far the whole zone's edges move, against the mean potential, when the coupling is turned on.", "check_against_measurements": {"summary": "The barriers were compared with published measurements on 249 pairs, whatever face was measured and with a pair's two barriers related by its measured gap, and were 0.45 eV off for electrons and 0.53 for holes (root mean square), with the largest misses on wide gaps. Their differences between two substrates under one metal beat predicting none, though for electrons only narrowly without the gaps of over 5 eV, but those between two metals on one substrate didn't: they were 0.44 eV off against 0.38, though 70% of those measured at 0.2 eV or more had the right sign. The works were compared with those of 62 pairs, mostly from liquid drops on ceramics or glass and then raised by 28% (the median by which the solid metals' calculated surface energies exceed their liquids' measured surface tensions), and were 0.76 J/m² too high on average, most of all on nitrides, SiC and diamond, and their differences were worse than predicting none (1.04 against 0.54 J/m²). The dipole is unchecked. Where two metals' barriers were calculated to differ by 0.65 eV or more, the measured difference was typically a third of that, so a ranking of metals is the calculation's, and may not hold in real contacts. The 25 electron barriers that were calculated at 0.6 eV or less, with 1.5 eV or more for holes, were 0.5 eV too low on average. About a fifth of the library was added after this comparison: most of its magnets, ordered alloys and semimetals, every crystal of over 24 atoms, and those with Pr, Nd or a noble gas. Eleven electron barriers with those metals, seven of them Cr's, were then 0.77 eV off, or 0.43 without Cr on BN, which was 2.2 eV too low. Three more were stopped unfinished.", "properties": {"electron barrier": {"bar": "missed, with an error in a change of substrate of 0.63 eV, against a bar of 0.40 and 1.31 for predicting no change", "least_change_taken_as_resolved": "0.65 eV"}, "hole barrier": {"bar": "missed, with an error in a change of substrate of 0.80 eV, against a bar of 0.40 and 1.71 for predicting no change", "least_change_taken_as_resolved": "0.8 eV"}}, "failed": {"a barrier's change between two metals on one substrate": "an error of 0.44 eV, against a bar of 0.40 and 0.38 for predicting no change", "work of separation": "an error in a change of 1.04 J/m², against a bar of 0.45 and 0.54 for predicting no change"}}, "known_limit": "Against measurements of liquid metals on crystals with a gap, this method's works of separation did worse than predicting no change. They are those of ideal, clean faces, and can be many times the measured ones, above all on diamond, SiC and nitrides. Where our DFT code holds a lanthanide's 4f shell in the core, it uses pslibrary's PAW files with an added f projector. That projector was set by agreement with VASP, so a repeat in VASP isn't wholly independent. Our DFT code often warns that a k-mesh, which is shifted off Γ, lacks the crystal's symmetry. For 107 bulk crystals with that warning, the HSE06 gaps were within 0.1 eV of VASP's. Its effect on the slabs is untested.", "warnings": ["The 4f electrons of Tb are held in the core, as for a trivalent atom, by pslibrary's PAW files with an added f projector that was set by agreement with VASP.", "Nothing tests how far the two crystals would react in time, or whether this interface could be grown. Other faces, endings or oxygen contents can give very different values."], "caution": "Some of these results are doubtful; see the notes after them.", "substrate": {"formula": "TlBiS2", "space_group": "R-3m", "lattice_lengths_A": [4.101, 4.101, 22.053], "face": "(10-14)", "cells_in_the_ending": 1, "outer_planes_before_relaxing": "TlBiS₂, TlBiS₂ at 3.1 Å", "on_the_relaxed_bare_face": "each element's outermost atom lies at a depth of 0.0 Å for Tl, 0.2 Å for S and 0.3 Å for Bi", "hse06_gap_eV": 0.23, "r2scan_rvv10_gap_without_spin_orbit_coupling_eV": 0.58, "spin_orbit_coupling_included": true, "bare_ionisation_energy_eV": 4.5, "bare_electron_affinity_eV": 4.27}, "film": {"formula": "TbMg", "space_group": "Pm-3m", "lattice_lengths_A": [3.788, 3.788, 3.788], "face": "(100)", "cells_in_the_ending": 1, "outer_planes_before_relaxing": "Tb, Mg at 1.9 Å", "on_the_relaxed_bare_face": "each element's outermost atom lies at a depth of 0.0 Å for Tb and 1.8 Å for Mg", "note": "The lattice lengths are the unstrained crystal's, and the bare levels the strained film's.", "bare_work_function_eV": 2.91}, "fit": "5 cells of TbMg(100) on 2 of TlBiS₂(10-14), with [02-1] along [1-210], in 71.7 Å² and 104 atoms; the film is strained by +3.2% and −3.2% in the plane and +0.3% along its normal", "values": {"electron_barrier_eV": null, "hole_barrier_eV": null, "work_of_separation_J_per_m2": 3.67, "shortest_distance_across_A": 2.51, "interface_dipole_eV": null}, "standard_errors": {"electron_barrier_eV": null, "hole_barrier_eV": null, "interface_dipole_eV": null}, "definitions": {"electron_barrier_eV": "The substrate's conduction edge less the Fermi level.", "hole_barrier_eV": "The Fermi level less the substrate's valence edge.", "work_of_separation_J_per_m2": "The energy to part the interface into two relaxed slabs, with the film still strained.", "shortest_distance_across_A": "The shortest distance between an atom of the substrate and one of the film.", "interface_dipole_eV": "How far joining raises the film's levels against the substrate's, from where a common vacuum level puts them.", "standard_errors": "Rough allowances for tied endings, a field in a slab, charge in r²SCAN's bands or a semimetal's gap on the k-mesh. They aren't statistical, and leave out the method's own error."}, "search": ["the learned potential PET-MAD, with D3's dispersion, relaxed 32 placings of 2 pairs of endings, and has a work of separation of 3.68 J/m² for this one", "TlBiS₂ ends, before relaxing and in one cell of its face, in TlBiS₂, TlBiS₂ at 3.1 Å", "TbMg ends, before relaxing and in one cell of its face, in Tb, Mg at 1.9 Å", "the potential has no spin, and was given Y in place of Tb"], "other_endings": [], "bonding": "shortest distance across 2.51 Å (Mg–S, the film's atom first); contacts within 1.17 times their covalent radii and 0.7 Å of both atoms' shortest: Mg–S 4.2 per nm² at 2.51–2.61 Å, Tb–S 19.5 per nm² at 2.63–2.86 Å, Tb–Bi 8.4 per nm² at 3.05–3.30 Å", "structure": {"cell_A": [[8.201, 0.0, 0.0], [0.0, 8.744, 0.0], [0.0, 0.0, 50.4]], "symbols": "S Tl Bi S S Tl Bi S S Tl Bi S S Tl Bi S S Tl Bi S S Tl Bi S S Tl Bi S S Tl Bi S S Tl Bi S S Tl Bi S S Tl Bi S S Tl Bi S S Tl Bi S S Tl Bi S S Tl Bi S S Tl Bi S Mg Tb Mg Tb Mg Tb Mg Tb Mg Tb Mg Tb Mg Tb Mg Tb Mg Tb Mg Tb Mg Tb Mg Tb Mg Tb Mg Tb Mg Tb Mg Tb Mg Tb Mg Tb Mg Tb Mg Tb", "substrate_atoms": 64, "positions_from_the_learned_potential_A": [[8.2, 6.5, 6.81], [2.05, 4.0, 6.6], [2.05, 8.3, 6.92], [4.1, 1.66, 6.99], [2.06, 8.42, 9.52], [4.11, 6.01, 9.79], [4.11, 1.71, 9.66], [2.06, 3.6, 9.84], [0.0, 1.54, 12.63], [2.05, 7.87, 12.77], [2.05, 3.5, 12.77], [4.1, 5.46, 12.92], [2.05, 3.46, 15.61], [4.1, 1.05, 15.76], [4.1, 5.42, 15.76], [2.05, 7.38, 15.91], [0.0, 5.39, 18.6], [2.05, 2.98, 18.75], [2.05, 7.35, 18.75], [4.1, 0.56, 18.89], [2.05, 7.31, 21.59], [4.1, 4.9, 21.73], [4.1, 0.53, 21.73], [2.05, 2.49, 21.88], [8.18, 0.58, 24.58], [2.04, 6.72, 24.82], [2.01, 2.7, 24.52], [4.04, 4.48, 24.64], [1.97, 3.54, 29.69], [2.21, 0.5, 26.94], [0.45, 7.12, 28.68], [3.74, 0.09, 29.78], [4.1, 6.5, 6.81], [6.15, 4.0, 6.6], [6.15, 8.3, 6.92], [8.2, 1.66, 6.99], [6.16, 8.42, 9.52], [0.01, 6.01, 9.79], [0.0, 1.71, 9.66], [6.16, 3.6, 9.84], [4.1, 1.54, 12.63], [6.15, 7.87, 12.77], [6.15, 3.5, 12.77], [8.2, 5.46, 12.92], [6.15, 3.46, 15.61], [8.2, 1.05, 15.76], [8.2, 5.42, 15.76], [6.15, 7.38, 15.91], [4.1, 5.39, 18.6], [6.15, 2.98, 18.75], [6.15, 7.35, 18.75], [8.2, 0.56, 18.89], [6.15, 7.31, 21.59], [8.2, 4.9, 21.73], [8.2, 0.53, 21.73], [6.15, 2.49, 21.88], [4.18, 0.55, 24.54], [6.14, 6.72, 24.64], [6.11, 2.65, 24.58], [0.05, 4.47, 24.76], [5.79, 3.67, 27.76], [6.3, 0.33, 27.03], [4.82, 6.09, 28.01], [7.0, 1.69, 29.88], [2.04, 3.55, 43.8], [2.86, 6.17, 41.84], [2.04, 3.55, 39.92], [2.86, 6.17, 38.03], [2.04, 3.55, 36.13], [2.9, 6.17, 34.19], [1.96, 3.54, 32.31], [2.84, 6.15, 30.34], [3.68, 0.05, 43.8], [4.5, 2.67, 41.84], [3.68, 0.05, 39.92], [4.5, 2.68, 38.03], [3.68, 0.05, 36.13], [4.47, 2.71, 34.24], [3.71, 0.13, 32.39], [4.5, 2.69, 29.98], [6.96, 1.8, 43.8], [7.78, 4.42, 41.84], [6.96, 1.8, 39.92], [7.78, 4.43, 38.03], [6.96, 1.8, 36.13], [7.79, 4.44, 34.28], [6.93, 1.91, 32.39], [7.59, 4.36, 29.65], [0.4, 7.05, 43.8], [1.22, 0.93, 41.84], [0.4, 7.05, 39.92], [1.22, 0.93, 38.03], [0.4, 7.05, 36.13], [1.2, 0.9, 34.22], [0.4, 6.93, 32.28], [1.26, 0.96, 30.36], [5.32, 5.3, 43.8], [6.14, 7.92, 41.84], [5.32, 5.3, 39.92], [6.14, 7.92, 38.03], [5.32, 5.3, 36.13], [6.15, 7.89, 34.23], [5.42, 5.18, 32.21], [6.18, 7.92, 30.39]], "relaxed_positions_A": [[8.2, 6.5, 6.81], [2.05, 4.0, 6.6], [2.05, 8.3, 6.92], [4.1, 1.66, 6.99], [2.06, 8.42, 9.52], [4.11, 6.01, 9.79], [4.11, 1.71, 9.66], [2.06, 3.6, 9.84], [0.0, 1.54, 12.63], [2.05, 7.87, 12.77], [2.05, 3.5, 12.77], [4.1, 5.46, 12.92], [2.05, 3.46, 15.61], [4.1, 1.05, 15.76], [4.1, 5.42, 15.76], [2.05, 7.38, 15.91], [0.0, 5.39, 18.6], [2.05, 2.98, 18.75], [2.05, 7.35, 18.75], [4.1, 0.56, 18.89], [2.05, 7.31, 21.59], [4.1, 4.9, 21.73], [4.1, 0.53, 21.73], [2.05, 2.49, 21.88], [8.24, 0.58, 24.52], [2.02, 6.7, 24.93], [2.0, 2.66, 24.52], [4.08, 4.48, 24.63], [1.96, 3.52, 29.67], [2.23, 0.53, 27.05], [0.44, 7.11, 28.6], [3.73, 0.06, 29.76], [4.1, 6.5, 6.81], [6.15, 4.0, 6.6], [6.15, 8.3, 6.92], [8.2, 1.66, 6.99], [6.16, 8.42, 9.52], [0.01, 6.01, 9.79], [0.0, 1.71, 9.66], [6.16, 3.6, 9.84], [4.1, 1.54, 12.63], [6.15, 7.87, 12.77], [6.15, 3.5, 12.77], [8.2, 5.46, 12.92], [6.15, 3.46, 15.61], [8.2, 1.05, 15.76], [8.2, 5.42, 15.76], [6.15, 7.38, 15.91], [4.1, 5.39, 18.6], [6.15, 2.98, 18.75], [6.15, 7.35, 18.75], [8.2, 0.56, 18.89], [6.15, 7.31, 21.59], [8.2, 4.9, 21.73], [8.2, 0.53, 21.73], [6.15, 2.49, 21.88], [4.15, 0.56, 24.5], [6.14, 6.74, 24.69], [6.08, 2.64, 24.6], [0.04, 4.47, 24.71], [5.83, 3.72, 27.75], [6.41, 0.3, 27.06], [4.81, 6.07, 28.05], [6.99, 1.68, 29.87], [2.03, 3.54, 43.76], [2.85, 6.16, 41.8], [2.03, 3.54, 39.88], [2.85, 6.17, 37.99], [2.03, 3.54, 36.09], [2.88, 6.19, 34.19], [2.0, 3.55, 32.28], [2.8, 6.16, 30.35], [3.67, 0.04, 43.76], [4.49, 2.67, 41.8], [3.67, 0.05, 39.88], [4.49, 2.67, 37.99], [3.67, 0.05, 36.09], [4.45, 2.69, 34.2], [3.71, 0.12, 32.36], [4.49, 2.65, 29.94], [6.95, 1.79, 43.76], [7.77, 4.42, 41.8], [6.95, 1.8, 39.88], [7.77, 4.42, 37.99], [6.95, 1.8, 36.09], [7.81, 4.44, 34.21], [6.9, 1.88, 32.36], [7.61, 4.33, 29.74], [0.39, 7.04, 43.76], [1.21, 0.92, 41.8], [0.39, 7.04, 39.88], [1.21, 0.92, 37.99], [0.39, 7.04, 36.09], [1.18, 0.88, 34.18], [0.38, 6.96, 32.31], [1.25, 0.96, 30.43], [5.31, 5.29, 43.76], [6.13, 7.91, 41.8], [5.31, 5.29, 39.88], [6.13, 7.92, 37.99], [5.31, 5.29, 36.09], [6.13, 7.89, 34.21], [5.37, 5.2, 32.24], [6.18, 7.93, 30.41]], "largest_force_eV_per_A": 0.027}, "notes_on_the_results": {"warnings": ["Spin–orbit coupling may close or invert TlBiS₂'s gap, so its edges may be out by a few tenths of an eV.", "The Fermi level has reached r²SCAN's own conduction band, whose carriers hold it back, so the barriers are less sure. The edges are read just behind the relaxed atoms.", "The joined cell has rearranged, moving an atom of S in TlBiS₂ by 4.6 Å, and another search could end elsewhere.", "The crystals have begun to react or mix, and the values include that. These atoms have lost at least half of their shortest bonds to their own crystal, and are bonded to the other: 1 S of TlBiS₂ (from Bi to Mg), 2 Bi of TlBiS₂ (from S to Tb) and 2 S of TlBiS₂ (from Tl to Mg).", "The comparison with measurements had no search of the whole zone, and took every spin–orbit shift from r²SCAN, so it doesn't test how the edges of TlBiS₂ are found here."], "why_null": "Values of electron_barrier_eV, hole_barrier_eV and interface_dipole_eV that aren't known to be sound are left out."}, "run_times": ["structure search with the learned potential PET-MAD and D3 (104 atoms): 250 s on 16 vCPUs (AMD EPYC).", "r²SCAN+rVV10 potentials and edges of a bulk crystal in our DFT code (4 atoms): 7 s on 16 vCPUs (Intel Xeon).", "HSE06 band edges of a bulk crystal in our DFT code (4 atoms): 9 s on 16 vCPUs (Intel Xeon).", "r²SCAN+rVV10 relaxation of a slab in our DFT code, 3 runs (40 to 104 atoms): 37 to 211 s each on 16 vCPUs (AMD EPYC, Intel Xeon).", "r²SCAN+rVV10 single point of a slab in our DFT code, 3 runs (40 to 104 atoms): 50 to 178 s each on 16 vCPUs (AMD EPYC).", "HSE06 band edges of TlBiS₂, at listed points and over the zone, in our DFT code (4 atoms): 13 s on 16 vCPUs (AMD EPYC).", "HSE06 band edges of TlBiS₂ over the zone, without and with spin–orbit coupling, each started from r²SCAN, in our DFT code (4 atoms): 46 s on 16 vCPUs (Intel Xeon)."]}